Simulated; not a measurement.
{"material": "Pm-3m TbZn(110) on P6₃/mmc GaS(0001)", "family": "metals on semiconductors and insulators", "design": {"substrate": "GaS", "film": "TbZn", "fit": 1}, "method": "One abrupt interface between two stoichiometric slabs in vacuum, at 0 K, with the film strained to the substrate. Indices are on the axes of each space group's standard setting. Each crystal was relaxed beforehand in r²SCAN+rVV10 in VASP. The learned potential PET-MAD ranked its faces and endings, and with D3 chose the arrangement, and but for magnetic metals and some other magnets set the film's thinning and inner displacements and each slab's far face, which DFT holds as they are. r²SCAN+rVV10 in our DFT code (PAW, 480 eV, dipole correction) relaxed up to 6 Å on each side of the interface, and the same atoms of each slab alone, for up to three pairs of endings. The values are those of the pair with the highest work of separation less the cost of its two cuts, which is the potential's less what the bare slabs gain in DFT. Band edges are those of the unstrained bulk crystals in HSE06, plus any spin–orbit shift from r²SCAN in VASP, lined up by the atoms' potentials in each slab's middle, and followed to the interface along any field there.", "check_against_measurements": {"summary": "The barriers were compared with published measurements on 249 pairs, whatever face was measured and with a pair's two barriers related by its measured gap, and were 0.45 eV off for electrons and 0.53 for holes (root mean square), with the largest misses on wide gaps. Their differences between two substrates under one metal beat predicting none, though for electrons only narrowly without the gaps of over 5 eV, but those between two metals on one substrate didn't: they were 0.44 eV off against 0.38, though 70% of those measured at 0.2 eV or more had the right sign. The works were compared with those of 62 pairs, mostly from liquid drops on ceramics or glass and then raised by 28% (the median by which the solid metals' calculated surface energies exceed their liquids' measured surface tensions), and were 0.76 J/m² too high on average, most of all on nitrides, SiC and diamond, and their differences were worse than predicting none (1.04 against 0.54 J/m²). The dipole is unchecked. Where two metals' barriers were calculated to differ by 0.65 eV or more, the measured difference was typically a third of that, so a ranking of metals is the calculation's, and may not hold in real contacts. The 25 electron barriers that were calculated at 0.6 eV or less, with 1.5 eV or more for holes, were 0.5 eV too low on average. About a fifth of the library was added after this comparison: most of its magnets, ordered alloys and semimetals, every crystal of over 24 atoms, and those with Pr, Nd or a noble gas. Eleven electron barriers with those metals, seven of them Cr's, were then 0.77 eV off, or 0.43 without Cr on BN, which was 2.2 eV too low. Three more were stopped unfinished.", "properties": {"electron barrier": {"bar": "missed, with an error in a change of substrate of 0.63 eV, against a bar of 0.40 and 1.31 for predicting no change", "least_change_taken_as_resolved": "0.65 eV"}, "hole barrier": {"bar": "missed, with an error in a change of substrate of 0.80 eV, against a bar of 0.40 and 1.71 for predicting no change", "least_change_taken_as_resolved": "0.8 eV"}}, "failed": {"a barrier's change between two metals on one substrate": "an error of 0.44 eV, against a bar of 0.40 and 0.38 for predicting no change", "work of separation": "an error in a change of 1.04 J/m², against a bar of 0.45 and 0.54 for predicting no change"}}, "known_limit": "Against measurements of liquid metals on crystals with a gap, this method's works of separation did worse than predicting no change. They are those of ideal, clean faces, and can be many times the measured ones, above all on diamond, SiC and nitrides. Where our DFT code holds a lanthanide's 4f shell in the core, it uses pslibrary's PAW files with an added f projector. That projector was set by agreement with VASP, so a repeat in VASP isn't wholly independent.", "warnings": ["The 4f electrons of Tb are held in the core, as for a trivalent atom, by pslibrary's PAW files with an added f projector that was set by agreement with VASP.", "Nothing tests how far the two crystals would react in time, or whether this interface could be grown. Other faces, endings or oxygen contents can give very different values."], "caution": "Some of these results are doubtful; see the notes after them.", "substrate": {"formula": "GaS", "space_group": "P6_3/mmc", "lattice_lengths_A": [3.578, 3.578, 15.471], "face": "(0001)", "cells_in_the_ending": 1, "outer_planes_before_relaxing": "S, Ga at 1.1 Å", "on_the_relaxed_bare_face": "each element's outermost atom lies at a depth of 0.0 Å for S and 1.1 Å for Ga", "hse06_gap_eV": 2.28, "r2scan_rvv10_gap_without_spin_orbit_coupling_eV": 1.82, "spin_orbit_coupling_included": true, "bare_ionisation_energy_eV": 6.06, "bare_electron_affinity_eV": 3.79}, "film": {"formula": "TbZn", "space_group": "Pm-3m", "lattice_lengths_A": [3.546, 3.546, 3.546], "face": "(110)", "cells_in_the_ending": 1, "outer_planes_before_relaxing": "TbZn, TbZn at 2.5 Å", "on_the_relaxed_bare_face": "each element's outermost atom lies at a depth of 0.0 Å for Tb and 0.0 Å for Zn", "note": "The lattice lengths are the unstrained crystal's, and the bare levels the strained film's.", "bare_work_function_eV": 3.6}, "fit": "6 cells of TbZn(110) on 10 of GaS(0001), with [1-11] along [1-100], in 110.9 Å² and 180 atoms; the film is strained by +3.0% and +0.9% in the plane and −1.4% along its normal", "values": {"electron_barrier_eV": 0.78, "hole_barrier_eV": 1.5, "work_of_separation_J_per_m2": 1.06, "shortest_distance_across_A": 2.32, "interface_dipole_eV": -0.96}, "standard_errors": {}, "definitions": {"electron_barrier_eV": "The substrate's conduction edge less the Fermi level.", "hole_barrier_eV": "The Fermi level less the substrate's valence edge.", "work_of_separation_J_per_m2": "The energy to part the interface into two relaxed slabs, with the film still strained.", "shortest_distance_across_A": "The shortest distance between an atom of the substrate and one of the film.", "interface_dipole_eV": "How far joining raises the film's levels against the substrate's, from where a common vacuum level puts them."}, "search": ["the learned potential PET-MAD, with D3's dispersion, relaxed 32 placings, and has a work of separation of 0.94 J/m² for this one", "GaS ends, before relaxing and in one cell of its face, in S, Ga at 1.1 Å", "TbZn ends, before relaxing and in one cell of its face, in TbZn, TbZn at 2.5 Å", "the potential has no spin, and was given Y in place of Tb"], "other_endings": [], "bonding": "shortest distance across 2.32 Å (Zn–S, the film's atom first); contacts within 1.17 times their covalent radii and 0.7 Å of both atoms' shortest: Zn–S 3.6 per nm² at 2.32–2.61 Å, Tb–S 14.4 per nm² at 2.68–3.34 Å, Tb–Ga 0.9 per nm² at 2.88 Å", "structure": {"cell_A": [[0.0, 6.198, 0.0], [-17.892, 0.0, 0.0], [0.0, 0.0, 46.08]], "symbols": "S Ga Ga S S Ga Ga S S Ga Ga S S Ga Ga S S Ga Ga S S Ga Ga S S Ga Ga S S Ga Ga S S Ga Ga S S Ga Ga S S Ga Ga S S Ga Ga S S Ga Ga S S Ga Ga S S Ga Ga S S Ga Ga S S Ga Ga S S Ga Ga S S Ga Ga S S Ga Ga S S Ga Ga S S Ga Ga S S Ga Ga S S Ga Ga S S Ga Ga S S Ga Ga S S Ga Ga S S Ga Ga S S Ga Ga S S Ga Ga S Tb Zn Tb Zn Tb Zn Tb Zn Tb Zn Tb Zn Tb Zn Tb Zn Tb Zn Tb Zn Tb Zn Tb Zn Tb Zn Tb Zn Tb Zn Tb Zn Tb Zn Tb Zn Tb Zn Tb Zn Tb Zn Tb Zn Tb Zn Tb Zn Tb Zn Tb Zn Tb Zn Tb Zn Tb Zn Tb Zn", "substrate_atoms": 120, "positions_from_the_learned_potential_A": [[-14.31, 2.07, 6.73], [-12.52, 1.04, 7.81], [-12.52, 1.03, 10.25], [-14.31, 2.07, 11.33], [-12.52, 1.03, 14.48], [-14.31, 2.07, 15.55], [-14.31, 2.07, 17.99], [-12.52, 1.03, 19.06], [-14.31, 2.07, 22.21], [-12.53, 1.04, 23.24], [-12.52, 1.06, 25.71], [-14.27, 2.11, 27.02], [-16.1, 5.17, 6.73], [-14.31, 4.13, 7.81], [-14.31, 4.13, 10.25], [-16.1, 5.16, 11.33], [-14.31, 4.13, 14.48], [-16.1, 5.16, 15.55], [-16.1, 5.16, 17.99], [-14.31, 4.13, 19.06], [-16.1, 5.16, 22.21], [-14.32, 4.13, 23.26], [-14.28, 4.15, 25.76], [-16.13, 5.11, 26.99], [-10.74, 2.07, 6.73], [-8.95, 1.04, 7.81], [-8.94, 1.03, 10.25], [-10.74, 2.07, 11.33], [-8.95, 1.03, 14.48], [-10.74, 2.07, 15.55], [-10.74, 2.07, 17.99], [-8.95, 1.03, 19.06], [-10.74, 2.07, 22.21], [-8.94, 1.04, 23.27], [-8.93, 1.08, 25.75], [-10.75, 2.09, 26.9], [-12.52, 5.17, 6.73], [-10.74, 4.13, 7.81], [-10.73, 4.13, 10.25], [-12.52, 5.16, 11.33], [-10.74, 4.13, 14.48], [-12.52, 5.16, 15.55], [-12.52, 5.16, 17.99], [-10.74, 4.13, 19.06], [-12.52, 5.16, 22.21], [-10.73, 4.13, 23.28], [-10.78, 4.16, 25.75], [-12.52, 5.23, 26.93], [-7.16, 2.07, 6.73], [-5.37, 1.04, 7.81], [-5.37, 1.03, 10.25], [-7.16, 2.07, 11.33], [-5.37, 1.03, 14.48], [-7.16, 2.07, 15.55], [-7.16, 2.07, 17.99], [-5.37, 1.03, 19.06], [-7.16, 2.07, 22.21], [-5.37, 1.03, 23.27], [-5.38, 1.0, 25.74], [-7.12, 2.11, 26.89], [-8.95, 5.17, 6.73], [-7.16, 4.13, 7.81], [-7.15, 4.13, 10.25], [-8.95, 5.16, 11.33], [-7.16, 4.13, 14.48], [-8.95, 5.16, 15.55], [-8.95, 5.16, 17.99], [-7.16, 4.13, 19.06], [-8.95, 5.16, 22.21], [-7.16, 4.13, 23.24], [-7.12, 4.12, 25.67], [-8.92, 5.18, 26.82], [-3.58, 2.07, 6.73], [-1.79, 1.04, 7.81], [-1.79, 1.03, 10.25], [-3.58, 2.07, 11.33], [-1.79, 1.03, 14.48], [-3.58, 2.07, 15.55], [-3.58, 2.07, 17.99], [-1.79, 1.03, 19.06], [-3.58, 2.07, 22.21], [-1.79, 1.03, 23.24], [-1.71, 0.97, 25.68], [-3.54, 2.01, 26.81], [-5.37, 5.17, 6.73], [-3.58, 4.13, 7.81], [-3.58, 4.13, 10.25], [-5.37, 5.16, 11.33], [-3.58, 4.13, 14.48], [-5.37, 5.16, 15.55], [-5.37, 5.16, 17.99], [-3.58, 4.13, 19.06], [-5.37, 5.16, 22.21], [-3.57, 4.13, 23.27], [-3.57, 4.12, 25.74], [-5.37, 5.11, 26.89], [-17.89, 2.07, 6.73], [-16.1, 1.04, 7.81], [-16.1, 1.03, 10.25], [0.0, 2.07, 11.33], [-16.1, 1.03, 14.48], [0.0, 2.07, 15.55], [0.0, 2.07, 17.99], [-16.1, 1.03, 19.06], [0.0, 2.07, 22.21], [-16.1, 1.03, 23.28], [-16.05, 1.02, 25.81], [-17.88, 1.97, 26.93], [-1.79, 5.17, 6.73], [-0.0, 4.13, 7.81], [-17.89, 4.13, 10.25], [-1.79, 5.16, 11.33], [0.0, 4.13, 14.48], [-1.79, 5.16, 15.55], [-1.79, 5.16, 17.99], [0.0, 4.13, 19.06], [-1.79, 5.16, 22.21], [-0.0, 4.13, 23.27], [-17.86, 4.04, 25.74], [-1.73, 5.13, 26.87], [-0.31, 5.78, 39.35], [-0.31, 2.68, 39.32], [-16.71, 1.65, 36.91], [-1.8, 0.62, 36.95], [-0.31, 5.78, 34.45], [-0.31, 2.68, 34.45], [-16.72, 1.67, 32.02], [-1.76, 0.6, 31.9], [-0.28, 5.86, 29.32], [-0.31, 2.74, 29.69], [-3.29, 1.65, 39.35], [-3.29, 4.75, 39.32], [-1.8, 3.71, 36.91], [-4.78, 2.68, 36.95], [-3.29, 1.65, 34.45], [-3.29, 4.75, 34.45], [-1.76, 3.74, 31.99], [-4.82, 2.7, 31.95], [-3.33, 1.71, 29.59], [-3.27, 4.81, 29.74], [-9.26, 5.78, 39.35], [-9.26, 2.68, 39.32], [-7.76, 1.65, 36.91], [-10.74, 0.62, 36.95], [-9.26, 5.78, 34.45], [-9.26, 2.68, 34.45], [-7.76, 1.68, 32.02], [-10.77, 0.65, 31.92], [-9.2, 5.77, 29.57], [-9.28, 2.68, 29.73], [-6.28, 3.72, 39.35], [-6.28, 0.62, 39.32], [-4.78, 5.78, 36.91], [-7.76, 4.75, 36.95], [-6.27, 3.72, 34.45], [-6.27, 0.62, 34.45], [-4.79, 5.76, 32.02], [-7.73, 4.75, 31.94], [-6.29, 3.69, 29.35], [-6.26, 0.6, 29.74], [-12.24, 1.65, 39.35], [-12.24, 4.75, 39.32], [-10.74, 3.71, 36.91], [-13.73, 2.68, 36.95], [-12.24, 1.65, 34.45], [-12.24, 4.75, 34.45], [-10.77, 3.71, 31.99], [-13.75, 2.61, 31.87], [-12.27, 1.58, 29.37], [-12.21, 4.69, 29.67], [-15.22, 3.72, 39.35], [-15.22, 0.62, 39.32], [-13.73, 5.78, 36.91], [-16.71, 4.75, 36.95], [-15.22, 3.72, 34.45], [-15.22, 0.62, 34.45], [-13.71, 5.73, 32.02], [-16.69, 4.8, 31.85], [-15.22, 3.7, 29.42], [-15.21, 0.59, 29.83]], "relaxed_positions_A": [[-14.31, 2.07, 6.73], [-12.52, 1.04, 7.81], [-12.52, 1.03, 10.25], [-14.31, 2.07, 11.33], [-12.52, 1.03, 14.48], [-14.31, 2.07, 15.55], [-14.31, 2.07, 17.99], [-12.52, 1.03, 19.06], [-14.31, 2.07, 22.21], [-12.53, 1.04, 23.19], [-12.51, 0.89, 25.53], [-15.02, 2.19, 27.33], [-16.1, 5.17, 6.73], [-14.31, 4.13, 7.81], [-14.31, 4.13, 10.25], [-16.1, 5.16, 11.33], [-14.31, 4.13, 14.48], [-16.1, 5.16, 15.55], [-16.1, 5.16, 17.99], [-14.31, 4.13, 19.06], [-16.1, 5.16, 22.21], [-14.29, 4.12, 23.38], [-13.58, 3.24, 25.69], [-16.38, 5.27, 27.05], [-10.74, 2.07, 6.73], [-8.95, 1.04, 7.81], [-8.94, 1.03, 10.25], [-10.74, 2.07, 11.33], [-8.95, 1.03, 14.48], [-10.74, 2.07, 15.55], [-10.74, 2.07, 17.99], [-8.95, 1.03, 19.06], [-10.74, 2.07, 22.21], [-8.98, 1.05, 23.35], [-10.0, 0.71, 25.59], [-10.2, 2.1, 27.61], [-12.52, 5.17, 6.73], [-10.74, 4.13, 7.81], [-10.73, 4.13, 10.25], [-12.52, 5.16, 11.33], [-10.74, 4.13, 14.48], [-12.52, 5.16, 15.55], [-12.52, 5.16, 17.99], [-10.74, 4.13, 19.06], [-12.52, 5.16, 22.21], [-10.76, 4.12, 23.33], [-10.93, 3.76, 25.89], [-12.63, 4.74, 27.47], [-7.16, 2.07, 6.73], [-5.37, 1.04, 7.81], [-5.37, 1.03, 10.25], [-7.16, 2.07, 11.33], [-5.37, 1.03, 14.48], [-7.16, 2.07, 15.55], [-7.16, 2.07, 17.99], [-5.37, 1.03, 19.06], [-7.16, 2.07, 22.21], [-5.4, 1.04, 23.27], [-5.61, 1.09, 25.7], [-7.04, 2.16, 27.11], [-8.95, 5.17, 6.73], [-7.16, 4.13, 7.81], [-7.15, 4.13, 10.25], [-8.95, 5.16, 11.33], [-7.16, 4.13, 14.48], [-8.95, 5.16, 15.55], [-8.95, 5.16, 17.99], [-7.16, 4.13, 19.06], [-8.95, 5.16, 22.21], [-7.19, 4.12, 23.25], [-7.3, 4.01, 25.69], [-9.05, 5.1, 26.78], [-3.58, 2.07, 6.73], [-1.79, 1.04, 7.81], [-1.79, 1.03, 10.25], [-3.58, 2.07, 11.33], [-1.79, 1.03, 14.48], [-3.58, 2.07, 15.55], [-3.58, 2.07, 17.99], [-1.79, 1.03, 19.06], [-3.58, 2.07, 22.21], [-1.76, 1.04, 23.25], [-1.78, 1.07, 25.68], [-3.7, 2.07, 26.61], [-5.37, 5.17, 6.73], [-3.58, 4.13, 7.81], [-3.58, 4.13, 10.25], [-5.37, 5.16, 11.33], [-3.58, 4.13, 14.48], [-5.37, 5.16, 15.55], [-5.37, 5.16, 17.99], [-3.58, 4.13, 19.06], [-5.37, 5.16, 22.21], [-3.57, 4.15, 23.23], [-3.67, 4.18, 25.64], [-5.49, 5.18, 26.72], [-17.89, 2.07, 6.73], [-16.1, 1.04, 7.81], [-16.1, 1.03, 10.25], [0.0, 2.07, 11.33], [-16.1, 1.03, 14.48], [0.0, 2.07, 15.55], [0.0, 2.07, 17.99], [-16.1, 1.03, 19.06], [0.0, 2.07, 22.21], [-16.06, 1.02, 23.38], [-15.06, 0.47, 25.63], [-18.41, 2.16, 27.28], [-1.79, 5.17, 6.73], [-0.0, 4.13, 7.81], [-17.89, 4.13, 10.25], [-1.79, 5.16, 11.33], [0.0, 4.13, 14.48], [-1.79, 5.16, 15.55], [-1.79, 5.16, 17.99], [0.0, 4.13, 19.06], [-1.79, 5.16, 22.21], [0.04, 4.11, 23.31], [-17.88, 4.01, 25.83], [-1.91, 5.2, 26.77], [0.03, 6.38, 39.17], [0.03, 3.28, 39.13], [-16.37, 2.25, 36.72], [-1.46, 1.22, 36.76], [0.03, 6.38, 34.26], [0.03, 3.28, 34.26], [-16.3, 2.36, 31.97], [-1.32, 1.2, 31.66], [-0.2, 6.1, 29.1], [0.16, 2.95, 29.67], [-2.96, 2.25, 39.17], [-2.96, 5.35, 39.13], [-1.46, 4.31, 36.72], [-4.44, 3.28, 36.76], [-2.95, 2.25, 34.26], [-2.95, 5.35, 34.26], [-1.53, 4.28, 31.85], [-4.53, 3.28, 31.71], [-2.82, 2.35, 29.23], [-3.29, 5.41, 29.48], [-8.92, 6.38, 39.17], [-8.92, 3.28, 39.13], [-7.42, 2.25, 36.72], [-10.41, 1.22, 36.76], [-8.92, 6.38, 34.26], [-8.92, 3.28, 34.26], [-7.56, 2.19, 31.85], [-10.66, 1.47, 31.43], [-8.83, 6.46, 29.18], [-9.43, 3.27, 29.58], [-5.94, 4.31, 39.17], [-5.94, 1.21, 39.13], [-4.44, 6.38, 36.72], [-7.42, 5.35, 36.76], [-5.94, 4.31, 34.26], [-5.94, 1.22, 34.26], [-4.38, 6.44, 31.86], [-7.32, 5.33, 31.72], [-6.1, 3.98, 29.2], [-5.77, 0.91, 29.54], [-11.9, 2.25, 39.17], [-11.9, 5.35, 39.13], [-10.41, 4.31, 36.72], [-13.39, 3.28, 36.76], [-11.9, 2.25, 34.26], [-11.9, 5.35, 34.26], [-10.31, 4.52, 31.93], [-13.09, 3.05, 31.39], [-12.62, 1.24, 28.39], [-11.76, 4.59, 29.62], [-14.88, 4.31, 39.17], [-14.88, 1.21, 39.13], [-13.39, 6.38, 36.72], [-16.37, 5.35, 36.76], [-14.88, 4.31, 34.26], [-14.88, 1.22, 34.26], [-13.44, 6.25, 31.75], [-16.49, 5.42, 31.66], [-14.88, 4.22, 29.14], [-15.36, 1.17, 29.65]], "largest_force_eV_per_A": 0.06}, "notes_on_the_results": {"warnings": ["The joined cell has rearranged, moving an atom of Tb in TbZn by 1.5 Å, and another search could end elsewhere."]}, "run_times": ["structure search with the learned potential PET-MAD and D3 (180 atoms): 190 s on 16 vCPUs (Intel Xeon).", "r²SCAN+rVV10 potentials and edges of a bulk crystal in our DFT code (8 atoms): 5 s on 16 vCPUs (AMD EPYC).", "HSE06 band edges of a bulk crystal in our DFT code (8 atoms): 5 s on 16 vCPUs (AMD EPYC).", "r²SCAN+rVV10 relaxation of a slab in our DFT code, 4 runs (60 to 180 atoms): 70 to 3,315 s each on 16 vCPUs (AMD EPYC).", "r²SCAN+rVV10 single point of a slab in our DFT code (180 atoms): 276 s on 60 vCPUs (AMD EPYC).", "r²SCAN+rVV10 single point of a slab in our DFT code, 2 runs (60 to 120 atoms): 70 to 120 s each on 16 vCPUs (AMD EPYC)."]}